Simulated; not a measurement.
{"series": "Grain boundaries in MoP (WC type): twins by 180° on planes through [1-210]", "what_changes": "twice the plane's angle to (0001)", "about": "These values are gathered from the members' own records, and the series may have further members that aren't given here. A pair of members is compared in the methods that have both. The methods disagree on it if two put it in opposite orders, each by more than any stated margin, and it's otherwise too close to tell if one is within that margin. Signs are counted likewise. A percentage is null where the mean size is within the margin. Agreement between methods doesn't show that they're right.", "quantities": [{"quantity": "the boundary's energy, in J/m²"}, {"quantity": "the work of separation, in J/m²"}, {"quantity": "the excess volume, in Å³/Å²", "methods_and_checks": ["DFT at 0 K in the DFT code, on the lowest form that a search with potentials found, but for any that was set aside. r²SCAN relaxed it, and PBEsol and RPBE are single points, scaled to their own bulk volumes. The boundary has the crystal's own composition. The parted faces keep the boundary's repeat, with no larger reconstruction, and may keep part of the boundary. A larger repeat or a further search may find a weaker cut. Our energies of conducting compounds' boundaries have no lab check, as we found no usable measurement."], "members": [{"member": "26°, (10-15) twin boundary", "note": "Few or none of the search's random starts led straight to this form, so a lower one may well exist.", "r²SCAN": 0.3}, {"member": "32°, (10-14) twin boundary", "note": "Few or none of the search's random starts led straight to this form, so a lower one may well exist.", "r²SCAN": 0.35}, {"member": "42°, (10-13) twin boundary", "r²SCAN": 0.39}, {"member": "49°, (20-25) twin boundary", "note": "Few or none of the search's random starts led straight to this form, so a lower one may well exist. The grains are distorted even in their middles (an atom's neighbours lie up to 0.22 Å from their places), so the two boundaries interact. ", "r²SCAN": 0.28}, {"member": "60°, (10-12) twin boundary", "r²SCAN": 0.08}, {"member": "69°, (30-35) twin boundary", "r²SCAN": 0.17}, {"member": "75°, (20-23) twin boundary", "r²SCAN": 0.2}, {"member": "81°, (30-34) twin boundary", "r²SCAN": 0.18}, {"member": "98°, (10-11) twin boundary", "r²SCAN": 0.06}, {"member": "114°, (40-43) twin boundary", "r²SCAN": 0.29}, {"member": "120°, (30-32) twin boundary", "r²SCAN": 0.5}, {"member": "133°, (20-21) twin boundary", "r²SCAN": 0.04}, {"member": "141°, (50-52) twin boundary", "note": "Few or none of the search's random starts led straight to this form, so a lower one may well exist. The grains are distorted even in their middles (an atom's neighbours lie up to 0.15 Å from their places), so the two boundaries interact. ", "r²SCAN": 0.17}, {"member": "148°, (30-31) twin boundary", "r²SCAN": 0.3}, {"member": "155°, (40-41) twin boundary", "r²SCAN": 0.27}, {"member": "160°, (50-51) twin boundary", "note": "Few or none of the search's random starts led straight to this form, so a lower one may well exist. The grains are distorted even in their middles (an atom's neighbours lie up to 0.13 Å from their places), so the two boundaries interact. ", "r²SCAN": 0.23}]}]}